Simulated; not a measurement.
{"material": "I4/mmm Pt₂Si(112) on P-4m2 AlInP₂(112) [zincblende (110)]", "family": "metals on semiconductors and insulators", "design": {"substrate": "AlInP2", "film": "Pt2Si", "fit": 1}, "method": "One abrupt interface between two stoichiometric slabs in vacuum, at 0 K, with the film strained to the substrate. Indices are on the axes of each space group's standard setting. Each crystal was relaxed beforehand in r²SCAN+rVV10 in VASP. The learned potential PET-MAD ranked its faces and endings, and with D3 chose the arrangement, and but for magnetic metals and some other magnets set the film's thinning and inner displacements and each slab's far face, which DFT holds as they are. r²SCAN+rVV10 in our DFT code (PAW, 480 eV, dipole correction) relaxed up to 6 Å on each side of the interface, and the same atoms of each slab alone, for up to three pairs of endings. The values are those of the pair with the highest work of separation less the cost of its two cuts, which is the potential's less what the bare slabs gain in DFT. Band edges are those of the unstrained bulk crystals in HSE06, plus any spin–orbit shift from r²SCAN in VASP, lined up by the atoms' potentials in each slab's middle, and followed to the interface along any field there.", "check_against_measurements": {"summary": "The barriers were compared with published measurements on 249 pairs, whatever face was measured and with a pair's two barriers related by its measured gap, and were 0.45 eV off for electrons and 0.53 for holes (root mean square), with the largest misses on wide gaps. Their differences between two substrates under one metal beat predicting none, though for electrons only narrowly without the gaps of over 5 eV, but those between two metals on one substrate didn't: they were 0.44 eV off against 0.38, though 70% of those measured at 0.2 eV or more had the right sign. The works were compared with those of 62 pairs, mostly from liquid drops on ceramics or glass and then raised by 28% (the median by which the solid metals' calculated surface energies exceed their liquids' measured surface tensions), and were 0.76 J/m² too high on average, most of all on nitrides, SiC and diamond, and their differences were worse than predicting none (1.04 against 0.54 J/m²). The dipole is unchecked. Where two metals' barriers were calculated to differ by 0.65 eV or more, the measured difference was typically a third of that, so a ranking of metals is the calculation's, and may not hold in real contacts. The 25 electron barriers that were calculated at 0.6 eV or less, with 1.5 eV or more for holes, were 0.5 eV too low on average. About a fifth of the library was added after this comparison: most of its magnets, ordered alloys and semimetals, every crystal of over 24 atoms, and those with Pr, Nd or a noble gas. Eleven electron barriers with those metals, seven of them Cr's, were then 0.77 eV off, or 0.43 without Cr on BN, which was 2.2 eV too low. Three more were stopped unfinished.", "properties": {"electron barrier": {"bar": "missed, with an error in a change of substrate of 0.63 eV, against a bar of 0.40 and 1.31 for predicting no change", "least_change_taken_as_resolved": "0.65 eV"}, "hole barrier": {"bar": "missed, with an error in a change of substrate of 0.80 eV, against a bar of 0.40 and 1.71 for predicting no change", "least_change_taken_as_resolved": "0.8 eV"}}, "failed": {"a barrier's change between two metals on one substrate": "an error of 0.44 eV, against a bar of 0.40 and 0.38 for predicting no change", "work of separation": "an error in a change of 1.04 J/m², against a bar of 0.45 and 0.54 for predicting no change"}}, "known_limit": "Against measurements of liquid metals on crystals with a gap, this method's works of separation did worse than predicting no change. They are those of ideal, clean faces, and can be many times the measured ones, above all on diamond, SiC and nitrides.", "warnings": ["AlInP₂ is a small ordered cell, which stands for a crystal whose mixed atoms are usually disordered. Its gap and band edges may differ from a random one's by a few tenths of an eV.", "Nothing tests how far the two crystals would react in time, or whether this interface could be grown. Other faces, endings or oxygen contents can give very different values."], "substrate": {"formula": "AlInP2", "space_group": "P-4m2", "lattice_lengths_A": [4.0, 4.0, 5.688], "face": "(112)", "cells_in_the_ending": 1, "outer_planes_before_relaxing": "AlInP₂, AlInP₂ at 2.1 Å", "on_the_relaxed_bare_face": "each element's outermost atom lies at a depth of 0.0 Å for P, 0.7 Å for In and 0.7 Å for Al", "hse06_gap_eV": 2.19, "r2scan_rvv10_gap_without_spin_orbit_coupling_eV": 1.84, "spin_orbit_coupling_included": true, "bare_ionisation_energy_eV": 5.84, "bare_electron_affinity_eV": 3.65}, "film": {"formula": "Pt2Si", "space_group": "I4/mmm", "lattice_lengths_A": [3.938, 3.938, 5.954], "face": "(112)", "cells_in_the_ending": 1, "outer_planes_before_relaxing": "Pt₂Si, Pt₂Si at 2.0 Å", "on_the_relaxed_bare_face": "each element's outermost atom lies at a depth of 0.0 Å for Si and 0.1 Å for Pt", "note": "The lattice lengths are the unstrained crystal's, and the bare levels the strained film's.", "bare_work_function_eV": 5.33}, "fit": "2 cells of Pt₂Si(112) on 1 of AlInP₂(112), with [1-10] along [1-10], in 45.4 Å² and 72 atoms; the film is strained by +1.6% and −1.6% in the plane and +0.2% along its normal", "values": {"electron_barrier_eV": 0.99, "hole_barrier_eV": 1.2, "work_of_separation_J_per_m2": 1.91, "shortest_distance_across_A": 2.34, "interface_dipole_eV": 0.69}, "standard_errors": {}, "definitions": {"electron_barrier_eV": "The substrate's conduction edge less the Fermi level.", "hole_barrier_eV": "The Fermi level less the substrate's valence edge.", "work_of_separation_J_per_m2": "The energy to part the interface into two relaxed slabs, with the film still strained.", "shortest_distance_across_A": "The shortest distance between an atom of the substrate and one of the film.", "interface_dipole_eV": "How far joining raises the film's levels against the substrate's, from where a common vacuum level puts them."}, "search": ["the learned potential PET-MAD, with D3's dispersion, relaxed 32 placings, and has a work of separation of 2.05 J/m² for this one", "AlInP₂ ends, before relaxing and in one cell of its face, in AlInP₂, AlInP₂ at 2.1 Å", "Pt₂Si ends, before relaxing and in one cell of its face, in Pt₂Si, Pt₂Si at 2.0 Å", "AlInP₂'s indices are on its ordered cell's axes, and its (112) is the (110) face of its parent zincblende"], "other_endings": [], "bonding": "shortest distance across 2.34 Å (Pt–P, the film's atom first); contacts within 1.17 times their covalent radii and 0.7 Å of both atoms' shortest: Pt–P 6.6 per nm² at 2.34–2.55 Å, Pt–Al 2.2 per nm² at 2.70 Å, Si–In 2.2 per nm² at 2.89 Å, Pt–In 4.4 per nm² at 2.92–2.97 Å", "structure": {"cell_A": [[5.656, 0.0, 0.0], [0.0, 8.022, 0.0], [0.0, 0.0, 43.2]], "symbols": "P In Al P P In Al P P In Al P P In Al P P In Al P P In Al P P In Al P P In Al P P In Al P Pt Pt Si Pt Pt Si Pt Pt Si Pt Pt Si Pt Pt Si Pt Pt Si Pt Pt Si Pt Pt Si Pt Pt Si Pt Pt Si Pt Pt Si Pt Pt Si", "substrate_atoms": 36, "positions_from_the_learned_potential_A": [[4.18, 5.84, 7.37], [5.26, 7.99, 8.05], [5.23, 3.91, 8.09], [3.98, 2.04, 7.53], [1.39, 3.85, 9.57], [2.83, 5.94, 9.54], [2.82, 1.95, 9.59], [1.42, 0.02, 9.76], [4.22, 1.86, 11.54], [5.63, 3.96, 11.69], [5.64, 7.96, 11.68], [4.2, 6.05, 11.71], [1.41, 7.88, 13.57], [2.83, 1.95, 13.66], [2.83, 5.96, 13.66], [1.41, 4.05, 13.75], [4.24, 5.88, 15.57], [5.66, 7.98, 15.66], [-0.0, 3.97, 15.66], [4.24, 2.05, 15.75], [1.41, 3.89, 17.58], [2.83, 5.98, 17.67], [2.83, 1.97, 17.67], [1.41, 0.06, 17.76], [4.24, 1.89, 19.58], [0.02, 3.97, 19.69], [5.64, 7.99, 19.65], [4.26, 6.06, 19.76], [1.42, 7.9, 21.54], [2.82, 1.97, 21.67], [2.78, 5.98, 21.62], [1.41, 4.07, 21.82], [4.06, 5.88, 23.58], [5.59, 7.9, 23.56], [5.61, 4.09, 23.71], [4.29, 2.1, 23.73], [3.17, 7.97, 35.72], [0.26, 7.97, 35.72], [4.54, 1.96, 35.83], [0.3, 1.95, 33.75], [3.12, 1.95, 33.76], [1.71, 7.96, 33.84], [3.12, 7.95, 31.77], [0.3, 7.95, 31.77], [4.54, 1.93, 31.78], [0.29, 1.92, 29.75], [3.13, 1.92, 29.77], [1.71, 7.94, 29.76], [3.13, 7.94, 27.78], [0.29, 7.94, 27.74], [4.54, 1.92, 27.68], [0.3, 1.94, 25.62], [3.08, 1.92, 25.72], [1.76, 7.93, 25.79], [3.17, 3.96, 35.72], [0.26, 3.96, 35.72], [4.54, 5.97, 35.83], [0.3, 5.96, 33.75], [3.12, 5.96, 33.76], [1.71, 3.95, 33.84], [3.12, 3.94, 31.77], [0.3, 3.93, 31.77], [4.54, 5.94, 31.78], [0.29, 5.94, 29.76], [3.13, 5.94, 29.77], [1.71, 3.93, 29.77], [3.13, 3.93, 27.8], [0.29, 3.92, 27.76], [4.55, 5.93, 27.69], [0.34, 5.89, 25.67], [3.12, 5.92, 25.71], [1.76, 3.93, 25.79]], "relaxed_positions_A": [[4.18, 5.84, 7.37], [5.26, 7.99, 8.05], [5.23, 3.91, 8.09], [3.98, 2.04, 7.53], [1.39, 3.85, 9.57], [2.83, 5.94, 9.54], [2.82, 1.95, 9.59], [1.42, 0.02, 9.76], [4.22, 1.86, 11.54], [5.63, 3.96, 11.69], [5.64, 7.96, 11.68], [4.2, 6.05, 11.71], [1.41, 7.88, 13.57], [2.83, 1.95, 13.66], [2.83, 5.96, 13.66], [1.41, 4.05, 13.75], [4.24, 5.88, 15.57], [5.66, 7.98, 15.66], [0.0, 3.97, 15.66], [4.24, 2.05, 15.75], [1.41, 3.89, 17.58], [2.83, 5.98, 17.67], [2.83, 1.97, 17.67], [1.41, 0.06, 17.76], [4.23, 1.89, 19.59], [0.0, 3.97, 19.69], [5.64, 8.01, 19.66], [4.26, 6.07, 19.76], [1.42, 7.93, 21.56], [2.83, 1.99, 21.7], [2.77, 6.0, 21.61], [1.42, 4.08, 21.8], [4.08, 5.92, 23.55], [5.59, 7.92, 23.59], [5.62, 4.15, 23.69], [4.35, 2.15, 23.74], [3.17, 7.96, 35.74], [0.26, 7.96, 35.74], [4.54, 1.94, 35.85], [0.3, 1.94, 33.77], [3.12, 1.94, 33.77], [1.71, 7.95, 33.86], [3.12, 7.94, 31.78], [0.3, 7.93, 31.78], [4.54, 1.92, 31.79], [0.29, 1.91, 29.77], [3.13, 1.91, 29.77], [1.7, 7.93, 29.78], [3.14, 7.92, 27.8], [0.3, 7.92, 27.76], [4.54, 1.91, 27.71], [0.32, 1.9, 25.68], [3.11, 1.91, 25.71], [1.79, 7.91, 25.81], [3.17, 3.95, 35.74], [0.26, 3.95, 35.74], [4.54, 5.96, 35.85], [0.3, 5.95, 33.77], [3.12, 5.95, 33.77], [1.71, 3.94, 33.86], [3.12, 3.92, 31.78], [0.3, 3.92, 31.78], [4.54, 5.93, 31.79], [0.29, 5.92, 29.77], [3.13, 5.93, 29.78], [1.7, 3.92, 29.78], [3.14, 3.93, 27.8], [0.29, 3.91, 27.77], [4.55, 5.92, 27.71], [0.37, 5.89, 25.71], [3.15, 5.91, 25.7], [1.77, 3.91, 25.8]], "largest_force_eV_per_A": 0.021}, "run_times": ["structure search with the learned potential PET-MAD and D3 (72 atoms): 191 s on 16 vCPUs (AMD EPYC).", "r²SCAN+rVV10 potentials and edges of a bulk crystal in our DFT code (4 atoms): 5 s on 16 vCPUs (AMD EPYC).", "HSE06 band edges of a bulk crystal in our DFT code (4 atoms): 7 s on 16 vCPUs (AMD EPYC).", "r²SCAN+rVV10 relaxation of a slab in our DFT code, 3 runs (36 to 72 atoms): 27 to 96 s each on 16 vCPUs (AMD EPYC).", "r²SCAN+rVV10 single point of a slab in our DFT code, 3 runs (36 to 72 atoms): 41 to 120 s each on 16 vCPUs (AMD EPYC)."]}